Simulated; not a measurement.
{"series": "Selective deposition: AlEt₃ [triethylaluminium] on a layer of BuSH [butanethiol] on each surface", "what_changes": "the surface", "about": "These values are gathered from the members' own records, and the series may have further members that aren't given here. A pair of members is compared in the methods that have both. The methods disagree on it if two put it in opposite orders, each by more than any stated margin, and it's otherwise too close to tell if one is within that margin. Signs are counted likewise. A percentage is null where the mean size is within the margin. Agreement between methods doesn't show that they're right.", "quantities": [{"quantity": "the whole precursor's adsorption energy on the full layer, in eV", "methods_and_checks": ["Plane-wave PAW DFT on slabs in the DFT code. Learned potentials proposed the structures, r²SCAN+rVV10 converged them, and any other method is a single point on those. Energies have no zero-point terms. Each member has the fastest of its searched reactions, by transition-state theory at 250 °C and 10 Pa, so the sort can change along the series. A product can fall back until its by-product leaves, or until a further step uses it up, which is assumed to take a second. An H atom that splits off an arriving molecule on a metal is assumed not to return. The layer is one packing in a small periodic cell, on an ideal slab, and a missing molecule repeats in every cell. A real layer has a range of gaps, and boundaries and dirt, and can spread aside to make room. A co-reactant can also change it, as by hydrolysing a silane's remaining ligands. So these numbers don't say whether a real film grows. No barrier in a layer has been checked against a measurement. Forty cases on layers were searched again, from another seed and with twice the effort. In r²SCAN+rVV10, 76 bound states moved by 0.06 eV on average (5% of the binding), and three were lower by 0.2 to 0.9 eV. 126 reactions' tops moved by 0.15 eV (13% of their mean distance from the gas's level): 12 were lower by 0.2 to 1.3 eV, and 14 higher by 0.2 to 1.0. So the fastest rate at 250 °C moved over a hundredfold on 17 of 75 faces. Both searches share their potentials and their rules for sites, and can miss the same path. These are calculated steps on ideal slabs, and no forecast of whether or where a film grows, even where the methods agree. A rule that we built on such steps called 22 of 50 published cases of selective deposition rightly (44%), where always saying “no selectivity” gets 25."], "members": [{"member": "bare Cu(111)", "r²SCAN+rVV10": -0.49, "rev-vdW-DF2": -0.46, "optB88-vdW": -0.68}, {"member": "bare Mo(110)", "r²SCAN+rVV10": -0.56, "rev-vdW-DF2": -0.49, "optB88-vdW": -0.72}, {"member": "bare Ru(0001)", "r²SCAN+rVV10": -0.55, "rev-vdW-DF2": -0.48, "optB88-vdW": -0.7}, {"member": "bare W(110)", "r²SCAN+rVV10": -0.52, "rev-vdW-DF2": -0.47, "optB88-vdW": -0.68}], "agreement": {"margin": 0.1, "all methods": {"on_each_member's_sign": {"agree": 4, "disagree": 0}, "on_each_pair's_order": {"agree": 0, "disagree": 0, "too_close_to_tell": 6}}, "rev-vdW-DF2 against r²SCAN+rVV10": {"on_each_member's_sign": {"agree": 4, "disagree": 0}, "on_each_pair's_order": {"agree": 0, "disagree": 0, "too_close_to_tell": 6}, "mean_difference": 0.055, "mean_absolute_difference_as_percent_of_the_mean_size": 10.4, "mean_absolute_difference_in_changes_between_members_as_percent_of_their_mean_size": null}, "optB88-vdW against r²SCAN+rVV10": {"on_each_member's_sign": {"agree": 4, "disagree": 0}, "on_each_pair's_order": {"agree": 0, "disagree": 0, "too_close_to_tell": 6}, "mean_difference": -0.165, "mean_absolute_difference_as_percent_of_the_mean_size": 31.1, "mean_absolute_difference_in_changes_between_members_as_percent_of_their_mean_size": null}}}, {"quantity": "the energy of the fastest reaction's top on the full layer, from the reactants, in eV", "methods_and_checks": ["Plane-wave PAW DFT on slabs in the DFT code. Learned potentials proposed the structures, r²SCAN+rVV10 converged them, and any other method is a single point on those. Energies have no zero-point terms. Each member has the fastest of its searched reactions, by transition-state theory at 250 °C and 10 Pa, so the sort can change along the series. A product can fall back until its by-product leaves, or until a further step uses it up, which is assumed to take a second. An H atom that splits off an arriving molecule on a metal is assumed not to return. The layer is one packing in a small periodic cell, on an ideal slab, and a missing molecule repeats in every cell. A real layer has a range of gaps, and boundaries and dirt, and can spread aside to make room. A co-reactant can also change it, as by hydrolysing a silane's remaining ligands. So these numbers don't say whether a real film grows. No barrier in a layer has been checked against a measurement. Forty cases on layers were searched again, from another seed and with twice the effort. In r²SCAN+rVV10, 76 bound states moved by 0.06 eV on average (5% of the binding), and three were lower by 0.2 to 0.9 eV. 126 reactions' tops moved by 0.15 eV (13% of their mean distance from the gas's level): 12 were lower by 0.2 to 1.3 eV, and 14 higher by 0.2 to 1.0. So the fastest rate at 250 °C moved over a hundredfold on 17 of 75 faces. Both searches share their potentials and their rules for sites, and can miss the same path. These are calculated steps on ideal slabs, and no forecast of whether or where a film grows, even where the methods agree. A rule that we built on such steps called 22 of 50 published cases of selective deposition rightly (44%), where always saying “no selectivity” gets 25."], "members": [{"member": "bare Cu(111)", "note": "[C₄H₉S]* + AlEt₃ → Et* + [C₄H₉S]AlEt₂, where the inhibitor's group is in square brackets. ", "r²SCAN+rVV10": 1.72, "rev-vdW-DF2": 1.52, "optB88-vdW": 1.09}, {"member": "bare Mo(110)", "note": "AlEt₃ → C₆H₁₄Al* + H*, by C–H scission. Its top is a constrained structure, and no saddle. Somewhere on its path inhibitors have moved across the face, with no barrier calculated for that.", "r²SCAN+rVV10": 2.54, "rev-vdW-DF2": 2.76, "optB88-vdW": 2.65}, {"member": "bare Ru(0001)", "note": "[C₄H₉S]* + AlEt₃ → Et* + [C₄H₉S]AlEt₂, where the inhibitor's group is in square brackets. Its top is a constrained structure, and no saddle.", "r²SCAN+rVV10": 2.72, "rev-vdW-DF2": 3.12, "optB88-vdW": 2.91}, {"member": "bare W(110)", "note": "AlEt₃ → C₆H₁₄Al* + H*, by C–H scission. Its top is a constrained structure, and no saddle.", "r²SCAN+rVV10": 3.16, "rev-vdW-DF2": 3.47, "optB88-vdW": 3.33}], "agreement": {"margin": 0.1, "all methods": {"on_each_member's_sign": {"agree": 4, "disagree": 0}, "on_each_pair's_order": {"agree": 6, "disagree": 0}}, "rev-vdW-DF2 against r²SCAN+rVV10": {"on_each_member's_sign": {"agree": 4, "disagree": 0}, "on_each_pair's_order": {"agree": 6, "disagree": 0}, "mean_difference": 0.182, "mean_absolute_difference_as_percent_of_the_mean_size": 11.1, "mean_absolute_difference_in_changes_between_members_as_percent_of_their_mean_size": 42.0}, "optB88-vdW against r²SCAN+rVV10": {"on_each_member's_sign": {"agree": 4, "disagree": 0}, "on_each_pair's_order": {"agree": 6, "disagree": 0}, "mean_difference": -0.04, "mean_absolute_difference_as_percent_of_the_mean_size": 10.8, "mean_absolute_difference_in_changes_between_members_as_percent_of_their_mean_size": 56.0}}}, {"quantity": "the whole precursor's adsorption energy on the layer with one molecule missing, in eV", "methods_and_checks": ["Plane-wave PAW DFT on slabs in the DFT code. Learned potentials proposed the structures, r²SCAN+rVV10 converged them, and any other method is a single point on those. Energies have no zero-point terms. Each member has the fastest of its searched reactions, by transition-state theory at 250 °C and 10 Pa, so the sort can change along the series. A product can fall back until its by-product leaves, or until a further step uses it up, which is assumed to take a second. An H atom that splits off an arriving molecule on a metal is assumed not to return. The layer is one packing in a small periodic cell, on an ideal slab, and a missing molecule repeats in every cell. A real layer has a range of gaps, and boundaries and dirt, and can spread aside to make room. A co-reactant can also change it, as by hydrolysing a silane's remaining ligands. So these numbers don't say whether a real film grows. No barrier in a layer has been checked against a measurement. Forty cases on layers were searched again, from another seed and with twice the effort. In r²SCAN+rVV10, 76 bound states moved by 0.06 eV on average (5% of the binding), and three were lower by 0.2 to 0.9 eV. 126 reactions' tops moved by 0.15 eV (13% of their mean distance from the gas's level): 12 were lower by 0.2 to 1.3 eV, and 14 higher by 0.2 to 1.0. So the fastest rate at 250 °C moved over a hundredfold on 17 of 75 faces. Both searches share their potentials and their rules for sites, and can miss the same path. These are calculated steps on ideal slabs, and no forecast of whether or where a film grows, even where the methods agree. A rule that we built on such steps called 22 of 50 published cases of selective deposition rightly (44%), where always saying “no selectivity” gets 25."], "members": [{"member": "bare Cu(111)", "r²SCAN+rVV10": -0.7, "rev-vdW-DF2": -0.6, "optB88-vdW": -0.88}, {"member": "bare Mo(110)", "r²SCAN+rVV10": -0.53, "rev-vdW-DF2": -0.53, "optB88-vdW": -0.79}, {"member": "bare Ru(0001)", "r²SCAN+rVV10": -0.57, "rev-vdW-DF2": -0.45, "optB88-vdW": -0.68}, {"member": "bare W(110)", "r²SCAN+rVV10": -0.6, "rev-vdW-DF2": -0.51, "optB88-vdW": -0.74}], "agreement": {"margin": 0.1, "all methods": {"on_each_member's_sign": {"agree": 4, "disagree": 0}, "on_each_pair's_order": {"agree": 1, "disagree": 0, "too_close_to_tell": 5}}, "rev-vdW-DF2 against r²SCAN+rVV10": {"on_each_member's_sign": {"agree": 4, "disagree": 0}, "on_each_pair's_order": {"agree": 1, "disagree": 0, "too_close_to_tell": 5}, "mean_difference": 0.0775, "mean_absolute_difference_as_percent_of_the_mean_size": 12.9, "mean_absolute_difference_in_changes_between_members_as_percent_of_their_mean_size": null}, "optB88-vdW against r²SCAN+rVV10": {"on_each_member's_sign": {"agree": 4, "disagree": 0}, "on_each_pair's_order": {"agree": 1, "disagree": 0, "too_close_to_tell": 5}, "mean_difference": -0.173, "mean_absolute_difference_as_percent_of_the_mean_size": 28.8, "mean_absolute_difference_in_changes_between_members_as_percent_of_their_mean_size": null}}}, {"quantity": "the energy of the fastest reaction's top on the layer with one molecule missing, from the reactants, in eV", "methods_and_checks": ["Plane-wave PAW DFT on slabs in the DFT code. Learned potentials proposed the structures, r²SCAN+rVV10 converged them, and any other method is a single point on those. Energies have no zero-point terms. Each member has the fastest of its searched reactions, by transition-state theory at 250 °C and 10 Pa, so the sort can change along the series. A product can fall back until its by-product leaves, or until a further step uses it up, which is assumed to take a second. An H atom that splits off an arriving molecule on a metal is assumed not to return. The layer is one packing in a small periodic cell, on an ideal slab, and a missing molecule repeats in every cell. A real layer has a range of gaps, and boundaries and dirt, and can spread aside to make room. A co-reactant can also change it, as by hydrolysing a silane's remaining ligands. So these numbers don't say whether a real film grows. No barrier in a layer has been checked against a measurement. Forty cases on layers were searched again, from another seed and with twice the effort. In r²SCAN+rVV10, 76 bound states moved by 0.06 eV on average (5% of the binding), and three were lower by 0.2 to 0.9 eV. 126 reactions' tops moved by 0.15 eV (13% of their mean distance from the gas's level): 12 were lower by 0.2 to 1.3 eV, and 14 higher by 0.2 to 1.0. So the fastest rate at 250 °C moved over a hundredfold on 17 of 75 faces. Both searches share their potentials and their rules for sites, and can miss the same path. These are calculated steps on ideal slabs, and no forecast of whether or where a film grows, even where the methods agree. A rule that we built on such steps called 22 of 50 published cases of selective deposition rightly (44%), where always saying “no selectivity” gets 25."], "members": [{"member": "bare Mo(110)", "note": "AlEt₃ → C₆H₁₄Al* + H*, by C–H scission. Somewhere on its path inhibitors have moved across the face, with no barrier calculated for that.", "r²SCAN+rVV10": 1.12, "rev-vdW-DF2": 1.33, "optB88-vdW": 1.41}, {"member": "bare Ru(0001)", "note": "[C₄H₉S]* + AlEt₃ → Et* + [C₄H₉S]AlEt₂, where the inhibitor's group is in square brackets. It rises to its products."}, {"member": "bare W(110)", "note": "AlEt₃ → C₆H₁₄Al* + H*, by C–H scission. Its top is a constrained structure, and no saddle. Somewhere on its path inhibitors have moved across the face, with no barrier calculated for that.", "r²SCAN+rVV10": 0.46, "rev-vdW-DF2": 0.83, "optB88-vdW": 0.71}], "agreement": {"margin": 0.1, "all methods": {"on_each_member's_sign": {"agree": 2, "disagree": 0}, "on_each_pair's_order": {"agree": 1, "disagree": 0}}, "rev-vdW-DF2 against r²SCAN+rVV10": {"on_each_member's_sign": {"agree": 2, "disagree": 0}, "on_each_pair's_order": {"agree": 1, "disagree": 0}, "mean_difference": 0.29, "mean_absolute_difference_as_percent_of_the_mean_size": 36.7, "mean_absolute_difference_in_changes_between_members_as_percent_of_their_mean_size": 24.2}, "optB88-vdW against r²SCAN+rVV10": {"on_each_member's_sign": {"agree": 2, "disagree": 0}, "on_each_pair's_order": {"agree": 1, "disagree": 0}, "mean_difference": 0.27, "mean_absolute_difference_as_percent_of_the_mean_size": 34.2, "mean_absolute_difference_in_changes_between_members_as_percent_of_their_mean_size": 6.1}}}]}